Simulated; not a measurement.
{"what": "One H atom of 5 eV hits bare monoclinic HfO₂(-111), along the normal, as an ion from a plasma would", "aimed_at": "a point 0.1 Å from the highest Hf atom", "series": "Other records change one of the energy, the projectile, the angle, the aim and the surface.", "method": "Born–Oppenheimer dynamics on r²SCAN forces from plane-wave PAW DFT in VASP, at a cutoff of 400 eV, with the PAW files O_GW_new, Hf_sv_GW and H_GW, the Γ point, Gaussian smearing of 0.08 eV and no dipole correction. Our script moved the atoms by velocity Verlet, with a varying time step. The slab was relaxed in r²SCAN, to forces of 0.03 eV/Å, and starts at rest, with no thermal or zero-point motion. The H arrives as a neutral atom with 5 eV far from the surface, and stands for an ion that has been neutralised on its way in. It starts spin-polarised, and the total spin is free to change. The atoms at the slab's back are on weak springs, with friction and a mass of at least 16 daltons, so that they take up the shock as a deep solid would. Atoms over 4.6 Å to the side of the first contact have a weaker friction, which takes up what would have spread sideways, unless the projectile has touched them or they're off their sites. Spin-polarised states are tried as atoms come loose. They're also tried every 70 steps while a bond is broken. If a trial's state is lower, and the atom or group that gains the moment is loose, that gets the difference back as motion, having been pulled back by too high a state. Otherwise the difference is lost. Whatever comes clear of the slab is taken out of the cell, and its energy is corrected for the rest of its way by calculating it and the slab apart. The run ends 60 fs after the last atom had 1 eV or was on its way out, or at a limit of time or steps. It goes on for up to 510 fs after the hardest collision while a halogen, or a projectile heavier than He, is driven in and most of the energy is potential, since it may then rebound. If a bond has changed, an atom other than H is over 2 Å from its place, or the slab has gained or lost an atom, it's then relaxed with its back held, which is a sudden quench.", "surface": "The slab was cut from the bulk crystal, with 3 trilayers, of which the lowest is held. Its back is bare and relaxed. For this impact it was thickened by 3.2 Å of its crystal. The cell is Hf₄₈O₉₆, over 131 Å², and 12.0 Å thick. Here only 27 atoms count as its back, and the rest are free.", "known_errors": "This is one trajectory, and no yield or mean. The first collision changes smoothly with the aim and the energy, but what leaves and what damage stays can change wholly with a shift of a few tenths of an Å, as a real surface's vibrations would bring. The surface is undamaged, where one under a plasma is soon disordered. The electrons stay in their ground state, so an ion's neutralisation energy and any heating of the electrons are left out. Along the part of its path that lies no more than 1 Å outside the slab, Lindhard and Scharff's formula puts the projectile's loss to them at 0.2 eV (3% of its energy), which is only a rough guide for so slow an atom, and ignores the slab's gap, which should lessen it. The usual cells' sizes and frictions were tested with the learned potential NEP89 and a ZBL repulsion, on 780 impacts of Ar at 25 to 75 eV on 13 surfaces, against cells of about 800 to 1,500 atoms, which for the amorphous ones were wider but no deeper. The projectile's fate was the same in 97%, and the energy that it kept differed by a mean 0.4% of the impact's. Where either cell lost an atom off its top, both lost as many in about 70%. The counts of broken bonds differed by 28% of their mean. This sort of impact hasn't been checked against measurements.", "doubts": ["Some of these results are doubtful; see the notes after them."], "depths": "Depths count down from the host's top, which is the highest atom of its own elements in the slab at rest, outside any loose molecule, and are negative above that. Bonds are judged by distance.", "first_atoms_near_the_line_of_flight_in_r²SCAN": [{"atom": "O", "depth_Å": 0.0, "off_the_line_by_Å": 1.69, "bonded_to": "2 Hf", "its_shortest_bond_Å": 1.97, "Bader_charge_e": -1.19}, {"atom": "Hf", "depth_Å": 0.9, "off_the_line_by_Å": 0.1, "bonded_to": "6 O", "its_shortest_bond_Å": 1.97, "Bader_charge_e": 2.62}, {"atom": "O", "depth_Å": 2.5, "off_the_line_by_Å": 1.15, "bonded_to": "3 Hf", "its_shortest_bond_Å": 2.0, "Bader_charge_e": -1.28}, {"atom": "O", "depth_Å": 2.18, "off_the_line_by_Å": 1.94, "bonded_to": "4 Hf", "its_shortest_bond_Å": 2.11, "Bader_charge_e": -1.36}], "outcome_in_r²SCAN": "The H is reflected, and keeps 4.79 eV (95.9% of its energy). Nothing else leaves within 79 fs. No bond is left broken or new.", "the_trajectory_in_r²SCAN": {"fs": 79, "steps": 87, "the_projectile's_greatest_depth_Å": -0.34, "its_closest_approaches_Å": {"Hf": 1.25, "O": 1.67}, "what_came_clear": [{"what": "H", "through": "the top", "clear_after_fs": 19, "kinetic_energy_far_away_eV": 4.79, "degrees_from_the_normal": 15, "turned_by_degrees": 165, "cost_of_the_rest_of_its_way_when_taken_out_eV": 0.02}], "greatest_kinetic_energy_of_one_of_the_slab's_atoms_eV": {"O": {"in_the_trajectory": 0.05, "from_a_head-on_collision_of_two_free_atoms": 1.12}, "Hf": {"in_the_trajectory": 0.11, "from_a_head-on_collision_of_two_free_atoms": 0.11}}, "where_the_energy_is_at_the_end_eV": {"the_motion_of_all_that_left": 4.79, "the_motion_of_all_that_stayed": 0.05, "potential_energy": 0.11, "taken_up_by_friction": 0.0, "lost_by_the_total's_error": 0.03}, "some_steps": {"columns": ["fs", "the projectile's depth, Å", "its kinetic energy, eV", "its nearest atom, Å", "the slab's kinetic energy, eV", "the potential energy, eV"], "rows": [[0.3, -2.81, 5.03, "O 3.28", 0.0, -0.03], [2.3, -2.18, 5.08, "O 2.76", 0.0, -0.08], [4.3, -1.55, 5.18, "O 2.29", 0.0, -0.19], [6.3, -0.92, 4.87, "Hf 1.82", 0.0, 0.09], [9.2, -0.34, 0.06, "Hf 1.25", 0.04, 4.91], [10.0, -0.4, 1.21, "Hf 1.31", 0.08, 3.7], [12.5, -1.02, 4.96, "O 1.79", 0.14, -0.14], [14.5, -1.63, 4.96, "O 2.10", 0.14, -0.14], [16.5, -2.24, 4.86, "O 2.53", 0.13, -0.03], [18.6, -2.85, 4.82, "O 3.03", 0.11, 0.02], [61.4, null, null, null, 0.06, 0.11]]}}, "the_hardest_collision": {"about": "The step with the greatest force on the projectile, before anything had left. Its potential energy counts from the slab at rest and the projectile far away, and is a single point in each method on r²SCAN's structures.", "fs": 9.2, "depth_Å": -0.34, "nearest_atom": "Hf", "distance_Å": 1.25, "r²SCAN_force_eV_per_Å": 20.5, "the_projectile's_kinetic_energy_eV": 0.06, "potential_energy_eV": {"r²SCAN": 4.91, "r²SCAN+rVV10": 4.88, "PBEsol": 4.73, "RPBE": 5.12}, "the_methods'_spread": "0.39 eV, which is 8% of the impact's energy", "potential_energy_in_tests_eV": {"r²SCAN with more k-points": 4.91}}, "starting_structure": {"about": "36 atoms at and beneath the first contact, relaxed in r²SCAN. All places are in Cartesian Å, with x and y from the aim, and z from the host's top. The line of flight crosses x = y = 0 at z = -0.90.", "cell": [[11.87, 0.0, 0.0], [-4.945, 11.033, 0.0], [0.0, 0.0, 26.0]], "r²SCAN_gap_on_these_k-points_eV": 4.42, "atoms": ["O 1.43 -0.90 0.00", "O -4.18 2.77 0.00", "O -1.24 1.86 -0.44", "O 4.37 -1.82 -0.44", "O -1.31 -1.90 -0.56", "O 4.96 1.78 -0.56", "Hf -0.09 -0.03 -0.90", "O 1.19 1.65 -0.96", "O 1.32 -3.39 -1.17", "O -4.29 0.29 -1.17", "O 1.98 3.97 -1.17", "Hf -0.04 3.39 -1.18", "Hf -0.70 -3.96 -1.18", "Hf 2.52 -1.72 -1.43", "Hf -3.09 1.96 -1.43", "Hf -3.16 -1.50 -1.48", "Hf 3.10 2.18 -1.48", "O 3.52 0.17 -1.97", "O -2.08 3.85 -1.97", "O -2.74 -3.51 -1.97", "O -1.94 0.07 -2.18", "O 0.83 -0.79 -2.50", "O 0.01 3.03 -3.14", "O -0.65 -4.32 -3.14", "O 2.71 2.11 -3.54", "O -3.55 -1.57 -3.54", "O 2.85 -1.68 -3.76", "O -2.75 2.00 -3.76", "Hf 3.87 0.24 -4.08", "Hf -2.40 -3.43 -4.08", "O -1.13 -1.82 -4.22", "Hf -2.24 0.02 -4.30", "Hf 0.82 -1.23 -4.49", "O -0.31 0.59 -4.62", "Hf 0.96 2.17 -4.77", "O 2.11 0.34 -5.28"]}, "notes_on_the_results": {"doubts": ["The total energy's final error, of 0.03 eV (under 1% of the impact's energy), is over a tenth of the little that the projectile lost."]}, "run_times": ["r²SCAN relaxation in VASP (144 atoms): 2,528 s on 32 vCPUs (Intel Xeon).", "single points of a free atom or molecule in VASP, in several spin states (r²SCAN) (1 atoms): 30 s on 16 vCPUs (AMD EPYC).", "a leg of a r²SCAN trajectory in VASP, 2 runs (145 atoms): 5,461 to 7,346 s each on 32 vCPUs (AMD EPYC, Intel Xeon).", "single points in VASP (r²SCAN, r²SCAN+rVV10, PBEsol, RPBE), 2 runs (144 to 145 atoms): 774 to 798 s each on 32 vCPUs (AMD EPYC, Intel Xeon).", "single points of a free atom or molecule in VASP, in several spin states (r²SCAN, r²SCAN+rVV10, PBEsol, RPBE) (1 atoms): 65 s on 16 vCPUs (AMD EPYC).", "r²SCAN single point in VASP, with Bader's charges by critic2 (144 atoms): 340 s on 32 vCPUs (Intel Xeon).", "single point in VASP (r²SCAN), 2 runs (144 to 145 atoms): 1,029 to 1,616 s each on 32 vCPUs (AMD EPYC)."]}